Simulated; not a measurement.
{"series": "Paramagnetic pairs with a vacancy of Si in 4H-SiC, at the charge +2", "what_changes": "its partner (a small v is a vacancy)", "about": "These values are gathered from the members' own records, and the series may have further members that aren't given here. A pair of members is compared in the methods that have both. The methods disagree on it if two put it in opposite orders, each by more than any stated margin, and it's otherwise too close to tell if one is within that margin. Signs are counted likewise. A percentage is null where the mean size is within the margin. Agreement between methods doesn't show that they're right.", "quantities": [{"quantity": "the principal hyperfine coupling of ¹³C, for the shell and along the axis where it's largest in HSE06, in MHz", "methods_and_checks": ["These are calculated by DFT in VASP, in HSE06, a dielectric-dependent PBE0, r²SCAN and PBEsol, all at HSE06's static structure, with no spin–orbit coupling. Even in the hybrids, a small isotropic part can be off by tens of per cent or more for that reason, as each record's tests on radicals show. Each cell has one k-point. For the same spin density a coupling goes as 1/S. Against measured couplings, HSE06's median error in size was 7% for nuclei other than transition-metal guests' own, which passed our check, and 39% for those, which missed it: d³ and d⁵ ions were too small, and the d⁷ and d⁸ ions of Co, Ni and Cu too large."], "members": [{"member": "Cl_C, S = 3/2", "note": "on the hexagonal site of Si and the quasi-cubic site of C; another state is close", "HSE06": 75.6, "DD-PBE0": 72.2, "r²SCAN": 93.8, "PBEsol": 63.5}, {"member": "F_C, S = 3/2", "note": "on the hexagonal site of Si and the quasi-cubic site of C; another state is lower", "HSE06": 77.5, "DD-PBE0": 74.3, "r²SCAN": 95.7, "PBEsol": 66.1}], "agreement": {"margin": 1.0, "all methods": {"on_each_member's_sign": {"agree": 2, "disagree": 0}, "on_each_pair's_order": {"agree": 1, "disagree": 0}}, "DD-PBE0 against HSE06": {"on_each_member's_sign": {"agree": 2, "disagree": 0}, "on_each_pair's_order": {"agree": 1, "disagree": 0}, "mean_difference": -3.3, "mean_absolute_difference_as_percent_of_the_mean_size": 4.3, "mean_absolute_difference_in_changes_between_members_as_percent_of_their_mean_size": 10.5}, "r²SCAN against HSE06": {"on_each_member's_sign": {"agree": 2, "disagree": 0}, "on_each_pair's_order": {"agree": 1, "disagree": 0}, "mean_difference": 18.2, "mean_absolute_difference_as_percent_of_the_mean_size": 23.8, "mean_absolute_difference_in_changes_between_members_as_percent_of_their_mean_size": 0.0}, "PBEsol against HSE06": {"on_each_member's_sign": {"agree": 2, "disagree": 0}, "on_each_pair's_order": {"agree": 1, "disagree": 0}, "mean_difference": -11.8, "mean_absolute_difference_as_percent_of_the_mean_size": 15.3, "mean_absolute_difference_in_changes_between_members_as_percent_of_their_mean_size": 36.8}}}, {"quantity": "the principal hyperfine coupling of ²⁹Si, for the shell and along the axis where it's largest in HSE06, in MHz", "methods_and_checks": ["These are calculated by DFT in VASP, in HSE06, a dielectric-dependent PBE0, r²SCAN and PBEsol, all at HSE06's static structure, with no spin–orbit coupling. Even in the hybrids, a small isotropic part can be off by tens of per cent or more for that reason, as each record's tests on radicals show. Each cell has one k-point. For the same spin density a coupling goes as 1/S. Against measured couplings, HSE06's median error in size was 7% for nuclei other than transition-metal guests' own, which passed our check, and 39% for those, which missed it: d³ and d⁵ ions were too small, and the d⁷ and d⁸ ions of Co, Ni and Cu too large."], "members": [{"member": "Cl_C, S = 3/2", "note": "on the hexagonal site of Si and the quasi-cubic site of C; another state is close", "HSE06": 12.3, "DD-PBE0": 11.3, "r²SCAN": 12.4, "PBEsol": 9.11}, {"member": "F_C, S = 3/2", "note": "on the hexagonal site of Si and the quasi-cubic site of C; another state is lower", "HSE06": 12.4, "DD-PBE0": 11.3, "r²SCAN": 12.5, "PBEsol": 9.16}], "agreement": {"margin": 1.0, "all methods": {"on_each_member's_sign": {"agree": 2, "disagree": 0}, "on_each_pair's_order": {"agree": 0, "disagree": 0, "too_close_to_tell": 1}}, "DD-PBE0 against HSE06": {"on_each_member's_sign": {"agree": 2, "disagree": 0}, "on_each_pair's_order": {"agree": 0, "disagree": 0, "too_close_to_tell": 1}, "mean_difference": -1.05, "mean_absolute_difference_as_percent_of_the_mean_size": 8.5, "mean_absolute_difference_in_changes_between_members_as_percent_of_their_mean_size": null}, "r²SCAN against HSE06": {"on_each_member's_sign": {"agree": 2, "disagree": 0}, "on_each_pair's_order": {"agree": 0, "disagree": 0, "too_close_to_tell": 1}, "mean_difference": 0.1, "mean_absolute_difference_as_percent_of_the_mean_size": 0.8, "mean_absolute_difference_in_changes_between_members_as_percent_of_their_mean_size": null}, "PBEsol against HSE06": {"on_each_member's_sign": {"agree": 2, "disagree": 0}, "on_each_pair's_order": {"agree": 0, "disagree": 0, "too_close_to_tell": 1}, "mean_difference": -3.22, "mean_absolute_difference_as_percent_of_the_mean_size": 26.0, "mean_absolute_difference_in_changes_between_members_as_percent_of_their_mean_size": null}}}]}